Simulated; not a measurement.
{"series": "Pairs of Ti on a site of Hf with a defect on a site of O in polar Hf0.5Zr0.5O2 with its cations ordered, at the charge +1", "what_changes": "the partner", "about": "These values are gathered from the members' own records, and the series may have further members that aren't given here. A pair of members is compared in the methods that have both. The methods disagree on it if two put it in opposite orders, each by more than any stated margin, and it's otherwise too close to tell if one is within that margin. Signs are counted likewise. A percentage is null where the mean size is within the margin. Agreement between methods doesn't show that they're right.", "quantities": [{"quantity": "the relaxation volume with the Fermi level tied to the conduction band's edge, in Å³", "methods_and_checks": ["Plane-wave PAW DFT, from supercells' stresses, with each method on its own lattice. Against measurements, and as a share of their mean size, HSE06 missed the volumes of 12 dopants in Si, Ge, GaAs and diamond by 20% on average, the pressure shifts of 16 levels in Si, Ge, GaAs and InP by 19%, and the traceless dipoles of 6 defects in Si and diamond by 26%, with every clear sign right. Most of those levels' shifts are largely the band's own. No other host was checked, and so no oxide or nitride."], "members": [{"member": "F on a site of O", "HSE06": -1.8, "DD-r²SCAN": -1.8, "r²SCAN": -1.5}, {"member": "N on a site of O", "HSE06": 0.7, "DD-r²SCAN": 0.9, "r²SCAN": 1.3}], "agreement": {"margin": 0.7, "all methods": {"on_each_member's_sign": {"agree": 1, "disagree": 0, "too_close_to_tell": 1}, "on_each_pair's_order": {"agree": 1, "disagree": 0}}, "DD-r²SCAN against HSE06": {"on_each_member's_sign": {"agree": 1, "disagree": 0, "too_close_to_tell": 1}, "on_each_pair's_order": {"agree": 1, "disagree": 0}, "mean_difference": 0.1, "mean_absolute_difference_as_percent_of_the_mean_size": 8.0, "mean_absolute_difference_in_changes_between_members_as_percent_of_their_mean_size": 8.0}, "r²SCAN against HSE06": {"on_each_member's_sign": {"agree": 1, "disagree": 0, "too_close_to_tell": 1}, "on_each_pair's_order": {"agree": 1, "disagree": 0}, "mean_difference": 0.45, "mean_absolute_difference_as_percent_of_the_mean_size": 36.0, "mean_absolute_difference_in_changes_between_members_as_percent_of_their_mean_size": 12.0}}}]}